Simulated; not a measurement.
{"formula": "RbCmSiS4", "space_group": "Pnma", "property": "magnetic ground state among collinear orders", "method": {"name": "r²SCAN+rVV10", "program": "dft", "known_error": "On compounds of Ce, Yb and the actinides in our tests, it told rightly whether a magnet has a net moment or is an antiferromagnet in 29 of 41, and gave moments to 30 of 43 that have no magnetic order."}, "notes": ["The moments are spins alone, and a site's is that within a sphere whose radius is about 0.4 of its atom's shortest bond.", "The values with spin–orbit coupling rest on a further run, with no atom moved and the spins started along c. All the others leave it out.", "Nearly all the compounds of Cm from which the hull is built are copies of like elements' compounds, so a missing competing phase is likelier than usual.", "The gap in r²SCAN+rVV10 is typically 20 to 30% too narrow, by our tests.", "With spin–orbit coupling a gap in r²SCAN+rVV10 is usually too narrow, so it needn't be nearer the real one than the gap without."], "caution": "Some of these results are doubtful; see the notes after them.", "structure": {"cell": {"a": 16.941, "b": 6.589, "c": 6.397}, "sites": [["Rb", "4c", 0.2175, 0.25, 0.0234], ["Cm", "4c", 0.4757, 0.25, 0.2079], ["Si", "4c", 0.4118, 0.25, 0.7106], ["S", "4c", 0.0323, 0.25, 0.8791], ["S", "4c", 0.3365, 0.25, 0.4506], ["S", "8d", 0.1068, 0.4982, 0.4124]], "relaxed_in": "r²SCAN+rVV10", "starting_structure": "a guess, made by putting other elements into another crystal's structure, with its cell estimated from like compounds, by learned potentials and a fit to DFT's volumes"}, "values": {"magnetic_order": "antiferromagnetic", "kind_of_order_is_decided_in_this_method": true, "net_moment_μB_per_formula_unit": 0.0, "site_moments_μB": {"Cm": [6.72, -6.72]}, "with_spin_orbit": {"sizes_of_spin_moments_μB": {"Cm": 6.55}}, "without_it_on_the_same_k_points": {"sizes_of_spin_moments_μB": {"Cm": 6.72}}, "list_of_orders": [{"order": "the ground state's order (spins opposed in all of the Cm–Cm pairs at 4.31 Å, all at 5.05 Å, none at 6.59 Å and none at 8.49 Å)", "energy_meV_per_magnetic_atom": -4.2}, {"order": "spins opposed in all of the Cm–Cm pairs at 4.31 Å, all at 5.05 Å, none at 6.59 Å and all at 8.49 Å", "energy_meV_per_magnetic_atom": -4.2}, {"order": "spins opposed in all of the Cm–Cm pairs at 4.31 Å, all at 5.05 Å, none at 6.59 Å and half at 8.49 Å", "energy_meV_per_magnetic_atom": -4.2}, {"order": "spins opposed in all of the Cm–Cm pairs at 4.31 Å, none at 5.05 Å, none at 6.59 Å and half at 8.49 Å", "energy_meV_per_magnetic_atom": -3.8}, {"order": "spins opposed in half of the Cm–Cm pairs at 4.31 Å, half at 5.05 Å, all at 6.59 Å and none at 8.49 Å", "energy_meV_per_magnetic_atom": -2.2}, {"order": "parallel spins", "energy_meV_per_magnetic_atom": 0}]}, "ground_state": {"method": "r²SCAN+rVV10", "program": "dft", "energy_above_hull_meV_per_atom": 0}, "notes_on_the_results": {"notes": ["By their coarse meshes of k-points, the list's energies can be several meV off.", "Spins are opposed in all of the Cm–Cm pairs at 4.31 Å and in all at 5.05 Å. The spins form alternating (010) layers, 3.3 Å apart. The pairs that S bridges at over 140° are Cm–S–Cm at 6.59 Å (143°), all parallel.", "This is the lowest state found from 15 collinear starts. The list's distances and energies, per Cm, are from rougher runs with fewer k-points, on the structure relaxed from parallel spins. With the full k-points, and relaxed only where that promised a gain, this state lies 4.1 meV per Cm below parallel spins. Relaxing this order promised next to no gain, so its structure is the one to which the parallel start relaxed. The list leaves out further states, from −2.2 up."]}}